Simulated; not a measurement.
{"property": "nucleation of a metal on a surface: a small cluster, flat against heaped", "metal": "Mg", "atoms": 2, "substrate": "bare RuO₂(110)", "series": ["Mg clusters on bare RuO₂(110), by the number of atoms", "Clusters of 2 atoms on bare RuO₂(110), by the metal", "Clusters of 2 Mg atoms, by the substrate"], "slab": "The slab was cut from the bulk crystal, with 3 trilayers. The lowest is held at the bulk's places. Its cell has 108 atoms. This slab's lowest state is magnetic in r²SCAN+rVV10, and more weakly so in RPBE, which wasn't checked against a measurement.", "method": "Plane-wave PAW DFT, with a dipole correction, a 3×3 k-mesh and 0.15 eV of Gaussian smearing, from which the energies are extrapolated to none. PBEsol (cutoff 510 eV) chose the structures. r²SCAN+rVV10 (570 eV) and RPBE (510 eV) relaxed those again wherever they give a value, with no wider search. All are on r²SCAN+rVV10's lattice. In the DFT code each final energy had a search for lower electronic states with collinear spins, which doesn't try every magnetic order. There is no spin–orbit, zero-point or thermal term, and no vibrations were calculated. The free atom is in each method's lowest state, which needn't be the real atom's.", "search": "The learned potentials PET-MAD-S v1.6.0 and PET-OMat-S v1.0.0 (with D3) and a third one relaxed 350 random, grown and altered starts, and any that split or came within 4.3 Å of its periodic image was dropped. PBEsol at 450 eV on a 2×2 k-mesh shifted off Γ began to relax 9 of their low structures, and went on with 3, of which 2 had the full settings. A potential also chose some of the relaxations' steps, but every structure here ends on DFT's own forces (at most 0.06 eV/Å, or 0.08 in the other relaxed methods).", "definitions": "A cluster is heaped if an atom sits on top of others, or stands over 1.2 Å above one and clearly further from the slab, so an upright one counts. Any other is called flat, and can be tilted, puckered or even three-dimensional. Either may be a saddle. One under which a bond of the slab has parted counts apart, as reacted. Reactions, alloying and defects weren't searched for. But for their difference, the energies are of the lower of flat and heaped, and a positive binding is a gain.", "known_errors": "This method missed our own marks against measurements. In r²SCAN+rVV10, dimers' binding on metals had a median error of 47% (0.09 eV; always guessing the measured median gives 34%), too strong in 6 of 14, with the right sign in 10 of 11 changes over 0.1 eV. Lone atoms' binding, nearly all on metals, had a median error of 26% (0.53 eV; always guessing the measured median gives 15%), too strong in 21 of 26, with the right sign in 48 of 62 changes over 0.1 eV. Whether the flat cluster of six is the lower gave the observed wetting in 50 of 59 pairs, and wrongly said 'wets' in 9 and 'does not wet' in 0, while guessing that metals alone are wetted gets 50. No nitride, silica or passivated face was among these. A search of twice the effort from another seed, on 25 random pairs of this sort, ended over 0.1 eV lower for 8 of 129 structures and as much higher for 1 (by at most 1.2 eV, or 11% of that one's binding against free atoms). It found 6 forms that the first hadn't, and missed 3. With a denser mesh (and a metal one layer thicker) or a wider sheet, the binding per atom of 12 clusters of four against free atoms moved by at most 0.09 eV (2%). Heaped less flat moved by at most 0.11 eV (10% of its mean size), but for one case whose new search missed the lowest heap, by 2.0 eV.", "doubts": ["Some of these results are doubtful; see the notes after them."], "energies_eV": {"binding per atom, against lone adatoms": {"PBEsol": 0.13, "r²SCAN+rVV10": -0.03, "RPBE": 0.05}, "binding of the last atom, against a lone adatom": {"PBEsol": 0.26, "r²SCAN+rVV10": -0.05, "RPBE": 0.1}, "energy per atom over the bulk metal": {"PBEsol": -1.43, "r²SCAN+rVV10": -1.69, "RPBE": -1.23}, "binding per atom, against free atoms": {"PBEsol": 3.14, "r²SCAN+rVV10": 3.5, "RPBE": 2.57}}, "agreement_on_the_sign": {"binding per atom, against lone adatoms": "too close to tell, as a value is within 0.04 eV of zero"}, "forms_not_found": {"heaped": "Of the heaped structures that PBEsol followed, 1 became flat."}, "structures_in_PBEsol": {"surface_cell_ang": [[11.25, 0.0], [-4.16, 10.45]], "flat": {"shape": "a line", "raised_atoms": 0, "distances_between_neighbours_ang": [3.33], "each_atom's_nearest_in_the_slab_ang": ["O 2.07, O 2.08, O 2.09", "O 2.07, O 2.07, O 2.09"], "heights_over_the_clean_slab's_highest_atom_but_H_ang": [0.79, 0.79], "largest_move_of_a_slab_atom_but_H_ang": 0.24, "atoms'_Hirshfeld_moments_muB": [0.0, 0.0], "moment_of_the_cell_muB": 3.6, "work_function_eV": 4.3, "binding_within_the_cluster_lifted_off_and_frozen_eV": 0.17, "binding_of_that_frozen_cluster_to_the_slab_eV": 6.11, "distance_to_its_periodic_image_ang": 9.3, "atoms_from_its_middle_ang": ["Mg -0.94 -1.38 0.00", "Mg 0.94 1.38 0.00"], "nearest_slab_atoms_ang": ["O -2.87 -1.64 -0.67", "O 0.46 3.27 -0.67", "O 2.88 1.63 -0.66", "O -0.45 -3.28 -0.66", "O -0.69 -1.03 -2.05", "O 0.70 1.02 -2.05", "Ru 1.81 2.65 -2.00", "Ru -1.80 -2.67 -2.00", "Ru -1.31 0.89 -2.05", "Ru 1.32 -0.90 -2.06"]}}, "lone_adatom": {"binding_against_the_free_atom_eV": {"PBEsol": 3.01, "r²SCAN+rVV10": 3.53, "RPBE": 2.51}, "in_PBEsol": {"each_atom's_nearest_in_the_slab_ang": ["O 1.95, O 1.95, O 2.03"], "heights_over_the_clean_slab's_highest_atom_but_H_ang": [0.9], "largest_move_of_a_slab_atom_but_H_ang": 0.22, "bader_charge_e": 1.63, "atoms'_Hirshfeld_moments_muB": [0.0], "moment_of_the_cell_muB": 5.6, "work_function_eV": 4.13}}, "free_atom's_unpaired_electrons": {"PBEsol": 0.0, "r²SCAN+rVV10": 0.0, "RPBE": 0.0}, "bulk_metal_cohesive_energy_eV": {"PBEsol": 1.72, "r²SCAN+rVV10": 1.82, "RPBE": 1.33}, "clean_slab_in_PBEsol": {"work_function_eV": 5.39}, "notes_on_the_results": {"doubts": ["The clean slab is magnetic in PBEsol, r²SCAN+rVV10 and RPBE, which may be an artefact, and the energies there include whatever of that magnetism the metal quenches."]}, "run_times": ["relaxations with a learned potential, and not DFT, 5 runs (109 to 110 atoms): 1 to 20 s each on one shared H100.", "search for a cluster's structures on the learned potential PET-MAD-S v1.6.0, 2 runs (109 to 110 atoms): 391 to 872 s each on 8 vCPUs (AMD EPYC).", "search for a cluster's structures on the learned potential PET-OMat-S v1.0.0, 2 runs (109 to 110 atoms): 271 to 565 s each on 8 vCPUs (AMD EPYC).", "PBEsol points of a first look at a cluster, in the DFT code, 9 runs (109 to 110 atoms): 13 to 22 s each on one H100.", "PBEsol points of a first look at a cluster (first steps chosen on PET-MAD-S v1.6.0, corrected to them), in the DFT code, 5 runs (109 to 110 atoms): 22 to 30 s each on one H100.", "PBEsol points of a first look at a cluster (first steps chosen on PET-OMat-S v1.0.0, corrected to them), in the DFT code, 3 runs (109 to 110 atoms): 21 to 29 s each on one H100.", "PBEsol points that relax a cluster, in the DFT code, 2 runs (109 to 110 atoms): 21 to 30 s each on one H100.", "PBEsol points that relax a cluster, with the search for lower states (first steps chosen on PET-MAD-S v1.6.0, corrected to them), in the DFT code, 2 runs (110 atoms): 67 to 199 s each on one H100.", "PBEsol points that relax a cluster, with the search for lower states, in the DFT code, 2 runs (109 to 110 atoms): 46 to 53 s each on one H100.", "r²SCAN+rVV10 points that relax a cluster, with the search for lower states (first steps chosen on PET-MAD-S v1.6.0, corrected to them), in the DFT code (110 atoms): 75 s on one H100.", "RPBE points that relax a cluster, with the search for lower states (first steps chosen on PET-MAD-S v1.6.0, corrected to them), in the DFT code (110 atoms): 103 s on one H100.", "PBEsol single points of a cluster lifted off its slab, with the search for lower states, in the DFT code (2 atoms): 11 s on one H100.", "r²SCAN+rVV10 relaxation of a clean slab (108 atoms): 725 s on 16 vCPUs (AMD EPYC).", "PBEsol relaxation of a clean slab, 2 runs (108 atoms): 105 to 591 s each on 16 vCPUs (AMD EPYC).", "test of whether clusters break a slab's bonds, on the learned potential PET-MAD-S v1.6.0 (112 atoms): 357 s on 4 vCPUs (AMD EPYC).", "test of whether clusters break a slab's bonds, on the learned potential PET-OMat-S v1.0.0 (112 atoms): 287 s on 4 vCPUs (AMD EPYC).", "drawing of a cluster's random starts, 14 runs (109 to 114 atoms): 3 to 4 s each on 4 vCPUs (AMD EPYC).", "PBEsol points that relax a cluster, with the search for lower states (first steps chosen on PET-OMat-S v1.0.0, corrected to them), in the DFT code (109 atoms): 46 s on one H100.", "r²SCAN+rVV10 points that relax a cluster, with the search for lower states (first steps chosen on PET-OMat-S v1.0.0, corrected to them), in the DFT code (109 atoms): 70 s on one H100.", "RPBE relaxation of a clean slab, 2 runs (108 atoms): 111 to 871 s each on 16 vCPUs (AMD EPYC, Intel Xeon).", "RPBE points that relax a cluster, with the search for lower states (first steps chosen on PET-OMat-S v1.0.0, corrected to them), in the DFT code (109 atoms): 91 s on one H100.", "PBEsol single point of a clean slab, with the search for lower states, in the DFT code (108 atoms): 368 s on 16 vCPUs (AMD EPYC).", "PBEsol states of a free atom in the DFT code (1 atoms): 8 s on 8 vCPUs (AMD EPYC).", "PBEsol relaxation of a bulk metal in the DFT code (2 atoms): 9 s on 8 vCPUs (AMD EPYC).", "r²SCAN+rVV10 single point of a clean slab, with the search for lower states, in the DFT code (108 atoms): 645 s on 16 vCPUs (AMD EPYC).", "r²SCAN+rVV10 states of a free atom in the DFT code (1 atoms): 65 s on 8 vCPUs (AMD EPYC).", "r²SCAN+rVV10 relaxation of a bulk metal in the DFT code (2 atoms): 13 s on 8 vCPUs (AMD EPYC).", "RPBE single point of a clean slab, with the search for lower states, in the DFT code (108 atoms): 355 s on 16 vCPUs (AMD EPYC).", "RPBE states of a free atom in the DFT code (1 atoms): 10 s on 8 vCPUs (AMD EPYC).", "RPBE relaxation of a bulk metal in the DFT code (2 atoms): 11 s on 8 vCPUs (AMD EPYC)."]}